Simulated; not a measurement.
{"formula": "La3IrIn3Sn2", "space_group": "P-62m", "property": "plasma frequency and Fermi velocity", "method": {"name": "r²SCAN", "program": "The DFT code and BoltzTraP2 26.3.1", "known_error": "In our tests on 28 metals, its plasma frequencies missed the measured ones by 13% in the median and were mostly too high, most of all in the magnets Fe and FeSn, at 1.7 and 2.6 times the measured."}, "notes": ["BoltzTraP2 interpolated the bands from 96 irreducible k-points. The sums over the Fermi surface are at 300 K, without spin–orbit coupling. The plasma frequency is Drude's, unscreened. All electrons are taken to have one mean free path λ, which isn't calculated. Correlations that make electrons heavier are left out."], "structure": {"cell": {"a": 7.777, "c": 4.609}, "sites": [["La", "3f", 0.389, 0, 0], ["Ir", "1a", 0, 0, 0], ["In", "3g", 0.7718, 0, 0.5], ["Sn", "2d", "1/3", "2/3", 0.5]], "relaxed_in": "r²SCAN", "starting_structure": "a guess, made by putting other elements into another crystal's structure, and relaxing or resizing it with learned potentials"}, "values": {"plasma_frequency_eV": 2.49, "rms_fermi_velocity_1e5_m_per_s": 4.94, "resistivity_times_mean_free_path_1e-16_ohm_m2": 39.5, "lowest_plasma_frequency_eV": 2.26, "highest_plasma_frequency_eV": 2.91, "resistivity_times_mean_free_path_along_best_axis_1e-16_ohm_m2": 26.6, "resistivity_times_mean_free_path_along_worst_axis_1e-16_ohm_m2": 52.0}, "ground_state": {"method": "r²SCAN", "program": "dft", "energy_above_hull_meV_per_atom": 0, "magnetic_order": "none"}, "notes_on_the_results": {"notes": ["The plasma frequency is 2.26 eV in the ab plane and 2.91 along c, with a root mean square of 2.49. On their own k-mesh, these sums have 0.26 states per eV and atom at the Fermi level.", "The resistivity times λ is 52.0 × 10⁻¹⁶ Ω m² in the ab plane and 26.6 along c, with a harmonic mean of 39.5."]}, "run_times": {"this_property": ["r²SCAN single point with band energies (9 atoms, 225 k-points, bands at 42 k-points): 27 s on 4 vCPUs (AMD EPYC).", "r²SCAN single point with band energies, 2 runs (9 atoms, 225 k-points): 13 s (bands at 96 k-points) and 29 s (bands at 320 k-points) on 16 vCPUs (AMD EPYC).", "BoltzTraP2, band interpolation and Boltzmann transport, 2 runs (9 atoms): 4 s (5 bands, 42 irreducible k-points) and 4 s (6 bands, 96 irreducible k-points) on 4 vCPUs (AMD EPYC).", "Together these used 14 vCPU-minutes."]}}